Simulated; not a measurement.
{"reaction": "Sn(CH3)4 + F → Sn(CH2)(CH3)3 + HF", "what": "Abstraction in the gas: F takes H from C.", "about": "One reaction of two uncharged molecules in the gas. The first is a precursor for atomic layer or chemical vapour deposition, a fragment of one or the product of its earlier exchanges, and the other a co-reactant, etchant, by-product or radical that it may meet. Such reactions run where doses overlap, and are only analogues of those on a surface. The reaction was listed by rule, so the same pair may react faster in another way, and its molecules may never have been made. Each is taken as a monomer, though some, such as BH3 and many of Al's, dimerise. Formulas show which atoms are joined, and no multiple bonds.", "method": {"program": "PySCF 2.15.1, in Gaussian basis sets with density fitting. Elements beyond Kr have scalar-relativistic core potentials, and lighter ones no relativity.", "search": "The learned potential OrbMol-v2 searched each molecule's shapes, conformers and spins. It sought the path from random guesses with the bonds half made, and by drawing the free molecules together, and followed each saddle down on both sides. Isomers of one complex are taken to interconvert freely.", "structures": "The lowest few forms of each molecule and the lowest path's saddles were relaxed in ωB97X-D3(BJ), in def2-TZVP with def2-SVP on C and H. So were that path's intermediates, and the reactants' complex and the deepest one where the potential binds them by over 34 kJ/mol, in one whole spin. That functional also gave the harmonic vibrations (by finite differences), the dipoles, the Mayer bond orders and the Hirshfeld charges, whose free atoms are spherical, spin-restricted Hartree–Fock ones.", "energies": "Single points on those structures in def2-TZVPD, with no counterpoise correction. ωB97M-V is the main method, and each molecule has the spin that is lowest in it. Open shells are unrestricted, and so is a singlet saddle, pair's complex or molecule with a partly filled d shell, where ωB97X-D3(BJ) finds that lower. Those states were tested for stability only in that functional, from which the others start. The d⁰ molecules of Cr, Ru and Os were tested too, unless a doubt says otherwise, but are taken as open shells only where all four functionals prefer that by 8 kJ/mol or more, since exact exchange favours it. Other singlet molecules are restricted and untested. r²SCAN has no exact exchange, and usually puts barriers too low. Spin–orbit coupling is left out, but for the levels of free O, OH and halogen atoms, which are from separate first-order PBE0 runs in our DFT code.", "CCSD(T)": "On restricted Hartree–Fock orbitals with a frozen core, in def2-TZVPP, plus MP2's change on going to def2-QZVPP. It isn't extrapolated to a complete basis. Transition metals' outer s and p shells, and the d shells of Ga to Br and In to I, are correlated in these valence bases with no counterpoise correction, which overbinds their saddles and complexes (by up to 26 kJ/mol, or 39%, in a few tests in MP2).", "thermal_terms": "Ideal gases at 1 bar, of rigid rotors with unscaled harmonic vibrations, each in one conformer. The entropy of modes under about 100 cm⁻¹ is damped by Grimme's formula. All the methods share these terms.", "rates": "Transition-state theory from the free reactants over each saddle, with Eckart's tunnelling. That is in series with their meeting, as hard spheres 5 Å across, and with the products' parting, by detailed balance with such a meeting (or for a single product, with its falling apart at kT/h). They're forward rates, in the limit of high pressure, with any complex in a steady state. An error of 10 kJ/mol changes one eightfold at 300 °C. The shared entropies' error can be tenfold too, and isn't in the spread."}, "known_errors": ["Against measurements on small molecules, ωB97M-V missed three of our five marks. Its reaction enthalpies are off by 7 kJ/mol on average (8%) in 27 cases with no transition metal, which passed, and by 20 (24%) in 14 with one, which missed. Its 16 rates of abstraction are off threefold on average, which passed. Its 12 other rates are off twentyfold, and their changes between like cases by 106%, which missed. The worst are its only two of transition metals: Ti(NMe2)4 with NH3 is ten million times too slow, for no known reason, and Fe(CO)4 with H2, which changes spin, 20,000 times too fast. Its 20 activation energies are off by 7 kJ/mol (42%), which missed. In that order CCSD(T), which lacks that Ti case, is off by 6%, 16%, elevenfold, eightfold and 21%. Four more cases have no calculated rate. Nearly all the rates are of silanes and germanes, and none is of Mo, W, Ru, Rh or Ir, nor of an exchange between centres, a silylation, an addition to an oxo or a transfer of O.", "In 47 random cases with a rate, most of them small, a separate search from other random starts gave one over ten times higher in 1 (2%), by 300,000 times, and over ten times lower in 2.", "DFT refines only the potential's lowest saddle for a stage, unless that fails. "], "molecules": {"Sn(CH3)4": {"spin": "singlet", "reacting_bonds": ["C–H 1.10 Å, order 0.95"], "charges_e": ["Sn +0.52", "C -0.26"], "dipole_D": 0.0, "symmetry_number": 12}, "F": {"spin": "doublet", "dipole_D": 0.0, "symmetry_number": 1}, "Sn(CH2)(CH3)3": {"spin": "doublet", "charges_e": ["Sn +0.51"], "dipole_D": 0.2, "symmetry_number": 1}, "HF": {"spin": "singlet", "reacting_bonds": ["F–H 0.93 Å, order 0.97"], "charges_e": ["F -0.22"], "dipole_D": 1.9, "symmetry_number": 1}}, "reaction_enthalpy_at_298_K_kJ_mol": {"ωB97M-V": -130.8, "PW6B95-D3(BJ)": -131.2, "PBE0-D3(BJ)": -132.5, "r²SCAN-D4": -145.3, "CCSD(T)": -138.7, "range": "14.5 kJ/mol, 11% of their mean size", "signs": "agree"}, "of_which_zero_point_kJ_mol": -12.0, "reaction_entropy_at_298_K_J_mol_K": 49.5, "ωB97M-V_reaction_free_energy_at_1_bar_kJ_mol": {"100 °C": -149.2, "200 °C": -154.2, "300 °C": -159.1, "400 °C": -164.1}, "paths": [{"whole_spin": "doublet", "tries": 88, "path": "The lowest found. A lower one may exist.", "stages": [{"no_barrier": "On the potential the free reactants can fall together into the products' complex with no barrier. ωB97X-D3(BJ) single points at 19 places on that approach, from +2 to -133 kJ/mol over those molecules in their lowest spins, show none over 4 kJ/mol, though one between two of them wouldn't show, and that functional and basis tend to bind more than ωB97M-V does."}]}], "rates": {"no_saddle": "The methods enter only by the reaction's free energy, so their agreement says nothing of the rate's error.", "°C": [100, 200, 300, 400], "log10_rate_constant_cm3_per_molecule_and_s": {"hard spheres": [-9.3, -9.2, -9.2, -9.1]}, "ωB97M-V_log10_chance_per_collision": [0.0, 0.0, 0.0, 0.0], "ωB97M-V_limited_at_300_°C_by": "the reactants' meeting, so this is only a ceiling, and the need to line up can make the real rate far lower"}, "run_times": ["search over shapes, conformers and spins, with the learned potential OrbMol-v2, 3 runs (2 to 17 atoms): 12 to 54 s each on 4 vCPUs (AMD EPYC).", "ωB97X-D3(BJ) relaxations and vibrations, and single points in four functionals, in PySCF, 2 runs (16 to 17 atoms): 384 to 560 s each on 8 vCPUs (AMD EPYC).", "ωB97X-D3(BJ) relaxations and vibrations, and single points in four functionals, in PySCF, 2 runs (1 to 2 atoms): 7 to 10 s each on 4 vCPUs (AMD EPYC, Intel Xeon).", "search for a reaction's path, with the learned potential OrbMol-v2 (18 atoms): 356 s on 16 vCPUs (AMD EPYC).", "ωB97X-D3(BJ) single points along a path, in PySCF (18 atoms): 476 s on 8 vCPUs (AMD EPYC).", "CCSD(T) in a triple-zeta basis, and MP2 in that and a quadruple-zeta one, in PySCF (17 atoms): 1,463 s on 16 vCPUs (AMD EPYC).", "CCSD(T) in a triple-zeta basis, and MP2 in that and a quadruple-zeta one, in PySCF, 2 runs (1 to 2 atoms): 4 to 5 s each on 4 vCPUs (AMD EPYC, Intel Xeon).", "CCSD(T) in a triple-zeta basis, and MP2 in that and a quadruple-zeta one, in PySCF (16 atoms): 10,534 s on 32 vCPUs (Intel Xeon)."]}